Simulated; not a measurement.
{"formula": "SrNiAuSn2", "space_group": "P4/nmm", "property": "plasma frequency and Fermi velocity", "method": {"name": "r²SCAN", "program": "The DFT code and BoltzTraP2 26.3.1", "known_error": "In our tests on 28 metals, its plasma frequencies missed the measured ones by 13% in the median and were mostly too high, most of all in the magnets Fe and FeSn, at 1.7 and 2.6 times the measured."}, "notes": ["BoltzTraP2 interpolated the bands from 1470 irreducible k-points. The sums over the Fermi surface are at 300 K, without spin–orbit coupling. The plasma frequency is Drude's, unscreened. All electrons are taken to have one mean free path λ, which isn't calculated. Correlations that make electrons heavier are left out."], "structure": {"origin_choice": 2, "cell": {"a": 4.633, "c": 10.482}, "sites": [["Sr", "2c", 0.25, 0.25, 0.2472], ["Ni", "2c", 0.25, 0.25, 0.6106], ["Au", "2a", 0.75, 0.25, 0], ["Sn", "2b", 0.75, 0.25, 0.5], ["Sn", "2c", 0.25, 0.25, 0.8496]], "relaxed_in": "r²SCAN", "starting_structure": "a guess, made by putting other elements into a known structure and scaling its cell"}, "values": {"plasma_frequency_eV": 5.08, "rms_fermi_velocity_1e5_m_per_s": 7.33, "resistivity_times_mean_free_path_1e-16_ohm_m2": 14.5, "lowest_plasma_frequency_eV": 4.61, "highest_plasma_frequency_eV": 5.3, "resistivity_times_mean_free_path_along_best_axis_1e-16_ohm_m2": 13.1, "resistivity_times_mean_free_path_along_worst_axis_1e-16_ohm_m2": 18.3}, "ground_state": {"method": "r²SCAN", "program": "dft", "energy_above_hull_meV_per_atom": 58, "magnetic_order": "none"}, "notes_on_the_results": {"notes": ["The plasma frequency is 5.30 eV in the ab plane and 4.61 along c, with a root mean square of 5.08. On their own k-mesh, these sums have 0.41 states per eV and atom at the Fermi level.", "The resistivity times λ is 13.1 × 10⁻¹⁶ Ω m² in the ab plane and 18.3 along c, with a harmonic mean of 14.5."]}, "run_times": {"this_property": ["r²SCAN single point with band energies (10 atoms, 196 k-points, bands at 40 k-points): 17 s on 4 vCPUs (AMD EPYC).", "r²SCAN single point with band energies, 9 runs (10 atoms, 196 k-points): from 8 s (bands at 228 k-points) to 35 s (bands at 320 k-points) on 16 vCPUs (AMD EPYC), summing to 3.1 min.", "BoltzTraP2, band interpolation and Boltzmann transport, 5 runs (10 atoms): from 7 s (6 bands, 40 irreducible k-points) to 18 s (7 bands, 1,470 irreducible k-points) on 4 vCPUs (Intel Xeon), summing to 53 s.", "Together these used 55 vCPU-minutes."]}}